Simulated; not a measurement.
{"formula": "GdP7", "space_group": "P2_1/c", "property": "Bader charges", "method": {"name": "r²SCAN, with Bader's analysis of the density", "program": "our DFT code", "known_error": "In our tests on over 100 crystals, our DFT code's and VASP's mean charges of an element differed by 0.01 e in the median, and by about 0.3 e at most, in perchlorates, where our DFT code's match a calculation with all the electrons."}, "notes": ["Sites are numbered by element in the order of the structure's list, and are given only where an element's atoms differ by 0.05 e or more.", "A Bader charge is not an oxidation state: in a salt it's usually smaller, and in an alloy it also counts how the atoms share the space.", "Our own script averages the atoms' charges, and gives any maximum of the density on a bond between two like atoms of a non-metal or metalloid to those atoms.", "The remaining notes are on the crystal's structure and ground state.", "r²SCAN can choose the wrong magnetic order, or give one to a crystal that really has none."], "caution": "The crystal's structure or ground state is in some doubt; see the notes after the results.", "values": {"mean_charges_e": {"Gd": 1.81, "P": -0.26}, "charges_of_unlike_sites_e": {"P1": -0.16, "P2": -0.39, "P3": -0.14, "P4": -0.38, "P5": -0.14, "P6": -0.43, "P7": -0.17}, "mean_basin_volumes_Å3": {"Gd": 17.9, "P": 19.6}}, "structure": {"cell": {"a": 6.832, "b": 11.576, "c": 10.103, "beta": 128.95}, "sites": [["Gd", "4e", 0.1114, 0.1521, 0.2162], ["P", "4e", 0.1647, 0.0128, 0.5056], ["P", "4e", 0.2564, 0.5971, 0.6724], ["P", "4e", 0.284, 0.7201, 0.2502], ["P", "4e", 0.3042, 0.6622, 0.0493], ["P", "4e", 0.3078, 0.0325, 0.909], ["P", "4e", 0.3079, 0.1906, 0.0279], ["P", "4e", 0.3613, 0.1151, 0.7379]], "relaxed_in": "r²SCAN", "starting_structure": "a guess, made by putting other elements into another crystal's structure, and relaxing or resizing it with learned potentials"}, "ground_state": {"method": "r²SCAN", "program": "our DFT code", "energy_above_hull_meV_per_atom": 33, "magnetic_order": "antiferromagnetic", "kind_of_order_is_decided_in_this_method": false}, "notes_on_the_results": {"notes": ["The remaining notes are on the crystal's structure and ground state.", "The magnetic order is undecided, since the lowest states are too close to rank with confidence.", "At its size, the gap in r²SCAN is typically 20 to 40% too narrow, by our tests, and can be under half the real one."]}, "run_times": {"this_property": ["Our DFT code, r²SCAN single point with Bader charges (32 atoms, 72 k-points, spin-polarised): 2.7 min on 16 vCPUs (Intel Xeon)."]}}